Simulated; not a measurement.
{"series": "Defects on a site of As in In0.5Ga0.5As ordered in (001) planes, at the charge 0", "what_changes": "the guest", "about": "These values are gathered from the members' own records, and the series may have further members that aren't given here. A pair of members is compared in the methods that have both. The methods disagree on it if two put it in opposite orders, each by more than any stated margin, and it's otherwise too close to tell if one is within that margin. Signs are counted likewise. A percentage is null where the mean size is within the margin. Agreement between methods doesn't show that they're right.", "quantities": [{"quantity": "the relaxation volume, in Å³", "methods_and_checks": ["Plane-wave PAW DFT, from supercells' stresses, with each method on its own lattice. Against measurements, and as a share of their mean size, HSE06 missed the volumes of 12 dopants in Si, Ge, GaAs and diamond by 20% on average, the pressure shifts of 16 levels in Si, Ge, GaAs and InP by 19%, and the traceless dipoles of 6 defects in Si and diamond by 26%, with every clear sign right. Most of those levels' shifts are largely the band's own. No other host was checked, and so no oxide or nitride."], "members": [{"member": "Ga on a site of As", "HSE06": 1.8, "DD-r²SCAN": 1.2, "r²SCAN": 1.2}, {"member": "In on a site of As", "HSE06": 11.0, "DD-r²SCAN": 10.7, "r²SCAN": 11.0}], "agreement": {"margin": 0.7, "all methods": {"on_each_member's_sign": {"agree": 2, "disagree": 0}, "on_each_pair's_order": {"agree": 1, "disagree": 0}}, "DD-r²SCAN against HSE06": {"on_each_member's_sign": {"agree": 2, "disagree": 0}, "on_each_pair's_order": {"agree": 1, "disagree": 0}, "mean_difference": -0.45, "mean_absolute_difference_as_percent_of_the_mean_size": 7.0, "mean_absolute_difference_in_changes_between_members_as_percent_of_their_mean_size": 3.3}, "r²SCAN against HSE06": {"on_each_member's_sign": {"agree": 2, "disagree": 0}, "on_each_pair's_order": {"agree": 1, "disagree": 0}, "mean_difference": -0.3, "mean_absolute_difference_as_percent_of_the_mean_size": 4.7, "mean_absolute_difference_in_changes_between_members_as_percent_of_their_mean_size": 6.5}}}]}